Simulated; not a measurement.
{"reaction": "Ta(OH)2Br3 + H2O → Ta(OH)3Br2 + HBr", "what": "Protolysis in the gas: the OH of H2O takes the place of Br on Ta, and that leaves with its H.", "about": "One reaction of two uncharged molecules in the gas. The first is a precursor for atomic layer or chemical vapour deposition, a fragment of one or the product of its earlier exchanges, and the other a co-reactant, etchant, by-product or radical that it may meet. Such reactions run where doses overlap, and are only analogues of those on a surface. The reaction was listed by rule, so the same pair may react faster in another way, and its molecules may never have been made. Each is taken as a monomer, though some, such as BH3 and many of Al's, dimerise. Formulas show which atoms are joined, and no multiple bonds.", "method": {"program": "PySCF 2.15.1, in Gaussian basis sets with density fitting. Elements beyond Kr have scalar-relativistic core potentials, and lighter ones no relativity.", "search": "The learned potential OrbMol-v2 searched each molecule's shapes, conformers and spins. It sought the path from random guesses with the bonds half made, and by drawing the free molecules together, and followed each saddle down on both sides. Isomers of one complex are taken to interconvert freely.", "structures": "The lowest few forms of each molecule and the lowest path's saddles were relaxed in ωB97X-D3(BJ), in def2-TZVP with def2-SVP on C and H. So were that path's intermediates, and the reactants' complex and the deepest one where the potential binds them by over 34 kJ/mol, in one whole spin. That functional also gave the harmonic vibrations (by finite differences), the dipoles, the Mayer bond orders and the Hirshfeld charges, whose free atoms are spherical, spin-restricted Hartree–Fock ones.", "energies": "Single points on those structures in def2-TZVPD, with no counterpoise correction. ωB97M-V is the main method, and each molecule has the spin that is lowest in it. Open shells are unrestricted, and so is a singlet saddle, pair's complex or molecule with a partly filled d shell, where ωB97X-D3(BJ) finds that lower. Those states were tested for stability only in that functional, from which the others start. The d⁰ molecules of Cr, Ru and Os were tested too, unless a doubt says otherwise, but are taken as open shells only where all four functionals prefer that by 8 kJ/mol or more, since exact exchange favours it. Other singlet molecules are restricted and untested. r²SCAN has no exact exchange, and usually puts barriers too low. Spin–orbit coupling is left out, but for the levels of free O, OH and halogen atoms, which are from separate first-order PBE0 runs in our DFT code.", "CCSD(T)": "On restricted Hartree–Fock orbitals with a frozen core, in def2-TZVPP, plus MP2's change on going to def2-QZVPP. It isn't extrapolated to a complete basis. Transition metals' outer s and p shells, and the d shells of Ga to Br and In to I, are correlated in these valence bases with no counterpoise correction, which overbinds their saddles and complexes (by up to 26 kJ/mol, or 39%, in a few tests in MP2).", "thermal_terms": "Ideal gases at 1 bar, of rigid rotors with unscaled harmonic vibrations, each in one conformer. The entropy of modes under about 100 cm⁻¹ is damped by Grimme's formula. All the methods share these terms.", "rates": "Transition-state theory from the free reactants over each saddle, with Eckart's tunnelling. That is in series with their meeting, as hard spheres 5 Å across, and with the products' parting, by detailed balance with such a meeting (or for a single product, with its falling apart at kT/h). They're forward rates, in the limit of high pressure, with any complex in a steady state. An error of 10 kJ/mol changes one eightfold at 300 °C. The shared entropies' error can be tenfold too, and isn't in the spread."}, "known_errors": ["Against measurements on small molecules, ωB97M-V missed three of our five marks. Its reaction enthalpies are off by 7 kJ/mol on average (8%) in 27 cases with no transition metal, which passed, and by 20 (24%) in 14 with one, which missed. Its 16 rates of abstraction are off threefold on average, which passed. Its 12 other rates are off twentyfold, and their changes between like cases by 106%, which missed. The worst are its only two of transition metals: Ti(NMe2)4 with NH3 is ten million times too slow, for no known reason, and Fe(CO)4 with H2, which changes spin, 20,000 times too fast. Its 20 activation energies are off by 7 kJ/mol (42%), which missed. In that order CCSD(T), which lacks that Ti case, is off by 6%, 16%, elevenfold, eightfold and 21%. Four more cases have no calculated rate. Nearly all the rates are of silanes and germanes, and none is of Mo, W, Ru, Rh or Ir, nor of an exchange between centres, a silylation, an addition to an oxo or a transfer of O.", "In 47 random cases with a rate, most of them small, a separate search from other random starts gave one over ten times higher in 1 (2%), by 300,000 times, and over ten times lower in 2.", "DFT refines only the potential's lowest saddle for a stage, unless that fails. "], "molecules": {"Ta(OH)2Br3": {"spin": "singlet", "reacting_bonds": ["Ta–Br 2.43 Å, order 1.16"], "charges_e": ["Ta +0.64"], "dipole_D": 0.76, "symmetry_number": 2}, "H2O": {"spin": "singlet", "reacting_bonds": ["H–O 0.96 Å, order 1.00"], "dipole_D": 2.05, "symmetry_number": 2}, "Ta(OH)3Br2": {"spin": "singlet", "reacting_bonds": ["Ta–O 1.90 Å, order 1.20"], "charges_e": ["Ta +0.73"], "dipole_D": 1.69, "symmetry_number": 1}, "HBr": {"spin": "singlet", "reacting_bonds": ["H–Br 1.42 Å, order 0.99"], "dipole_D": 0.95, "symmetry_number": 1}}, "reaction_enthalpy_at_298_K_kJ_mol": {"ωB97M-V": -6.0, "PW6B95-D3(BJ)": 3.9, "PBE0-D3(BJ)": 4.6, "r²SCAN-D4": -2.1, "CCSD(T)": 0.8, "range": "10.6 kJ/mol, of values near zero", "signs": "differ"}, "of_which_zero_point_kJ_mol": -6.7, "reaction_entropy_at_298_K_J_mol_K": 8.2, "ωB97M-V_reaction_free_energy_at_1_bar_kJ_mol": {"100 °C": -9.3, "200 °C": -10.7, "300 °C": -12.2, "400 °C": -13.8}, "paths": [{"whole_spin": "singlet", "tries": 360, "path": "The lowest found. A lower one may exist.", "stages": [{"saddle_between": "the reactants' complex and an intermediate that of the reacting bonds has only the old H–O and the new Ta–O, by descents in DFT", "imaginary_mode_cm-1": "66i", "enthalpy_over_the_free_reactants_at_298_K_kJ_mol": {"ωB97M-V": -9.1, "PW6B95-D3(BJ)": -1.6, "PBE0-D3(BJ)": -10.3, "r²SCAN-D4": -14.3, "CCSD(T)": -6.3, "range": "12.7 kJ/mol, 153% of their mean size", "signs": "too near zero to tell"}, "of_which_zero_point_kJ_mol": 7.7, "entropy_at_298_K_J_mol_K": -161.0, "parting": ["Ta–Br 3.52 Å, order 0.22", "H–O 1.02 Å, order 0.80"], "forming": ["Ta–O 2.22 Å, order 0.46", "H–Br 2.06 Å, order 0.25"], "charge_on_the_first_reactants_atoms_e": -0.14, "structure_Å": "Ta 0.00 0.00 0.00; Br 1.72 1.74 0.04; Br 1.59 -1.82 0.28; Br -3.51 -0.20 -0.14; O -0.72 -0.56 -1.60; H -1.69 -0.67 -1.66; O -0.91 -0.21 1.59; H -1.89 -0.32 1.51; O -1.28 1.77 -0.37; H -1.21 2.54 0.21; H -2.23 1.40 -0.34"}, {"saddle_between": "an intermediate that of the reacting bonds has only the old H–O and the new Ta–O and the products' complex, by descents in DFT", "imaginary_mode_cm-1": "400i", "enthalpy_over_the_free_reactants_at_298_K_kJ_mol": {"ωB97M-V": -9.2, "PW6B95-D3(BJ)": -1.8, "PBE0-D3(BJ)": -16.3, "r²SCAN-D4": -25.7, "CCSD(T)": -7.8, "range": "23.9 kJ/mol, 197% of their mean size", "signs": "too near zero to tell"}, "of_which_zero_point_kJ_mol": -5.4, "entropy_at_298_K_J_mol_K": -150.1, "parting": ["Ta–Br 4.10 Å, order 0.04", "H–O 1.22 Å, order 0.42"], "forming": ["Ta–O 2.05 Å, order 0.73", "H–Br 1.68 Å, order 0.61"], "charge_on_the_first_reactants_atoms_e": -0.07, "structure_Å": "Ta 0.00 0.00 0.00; Br -0.54 0.46 2.32; Br -1.40 -2.00 -0.27; Br 3.78 1.16 -1.08; O -1.02 0.89 -1.34; H -1.83 0.52 -1.70; O 1.61 -0.84 -0.23; H 2.49 -0.52 -0.58; O 1.08 1.72 -0.23; H 2.25 1.61 -0.56; H 0.68 2.46 -0.71"}], "lowest_complexes_found": [{"what": "the reactants' complex", "enthalpy_over_the_free_reactants_at_298_K_kJ_mol": {"ωB97M-V": -76.1, "PW6B95-D3(BJ)": -67.2, "PBE0-D3(BJ)": -66.7, "r²SCAN-D4": -67.1, "range": "9.4 kJ/mol, 14% of their mean size", "signs": "agree"}, "entropy_at_298_K_J_mol_K": -125.9, "parting": ["Ta–Br 2.53 Å, order 0.95", "H–O 0.97 Å, order 0.94"], "forming": ["Ta–O 2.31 Å, order 0.37", "H–Br 2.74 Å, order 0.00"], "charge_on_the_first_reactants_atoms_e": -0.2}, {"what": "an intermediate that of the reacting bonds has only the old H–O and the new Ta–O", "enthalpy_over_the_free_reactants_at_298_K_kJ_mol": {"ωB97M-V": -10.1, "PW6B95-D3(BJ)": -1.5, "PBE0-D3(BJ)": -12.3, "r²SCAN-D4": -17.2, "range": "15.7 kJ/mol, 153% of their mean size", "signs": "too near zero to tell"}, "entropy_at_298_K_J_mol_K": -146.8, "parting": ["Ta–Br 3.67 Å, order 0.14", "H–O 1.02 Å, order 0.80"], "forming": ["Ta–O 2.21 Å, order 0.47", "H–Br 2.05 Å, order 0.27"], "charge_on_the_first_reactants_atoms_e": -0.13}]}], "rates": {"°C": [100, 200, 300, 400], "log10_rate_constant_cm3_per_molecule_and_s": {"ωB97M-V": [-13.7, -13.8, -13.9, -13.9], "PW6B95-D3(BJ)": [-14.7, -14.6, -14.5, -14.5], "PBE0-D3(BJ)": [-13.4, -13.6, -13.7, -13.7], "r²SCAN-D4": [-12.8, -13.1, -13.3, -13.4], "CCSD(T)": [-14.0, -14.1, -14.1, -14.1], "range": [1.9, 1.5, 1.2, 1.1]}, "ωB97M-V_log10_chance_per_collision": [-4.4, -4.6, -4.7, -4.7], "ωB97M-V_limited_at_300_°C_by": "a saddle", "ωB97M-V_tunnelling_factor_at_the_highest_saddle": [1.0, 1.0, 1.0, 1.0]}, "doubts": ["Some of these results are doubtful; see the notes after them."], "notes_on_the_results": {"doubts": ["DFT didn't confirm the potential's lowest saddle for a stage of the singlet path, so the one given is from its next, which was up to 39 kJ/mol higher."]}, "run_times": ["search over shapes, conformers and spins, with the learned potential OrbMol-v2, 4 runs (2 to 9 atoms): 13 to 48 s each on 4 vCPUs (AMD EPYC, Intel Xeon).", "ωB97X-D3(BJ) relaxations and vibrations, and single points in four functionals, in PySCF, 2 runs (8 to 9 atoms): 1,344 to 3,523 s each on 8 vCPUs (AMD EPYC).", "ωB97X-D3(BJ) relaxations and vibrations, and single points in four functionals, in PySCF, 2 runs (2 to 3 atoms): 10 to 18 s each on 4 vCPUs (AMD EPYC).", "search for a reaction's path, with the learned potential OrbMol-v2, 2 runs (11 atoms): 240 to 423 s each on 16 vCPUs (AMD EPYC, Intel Xeon).", "ωB97X-D3(BJ) saddle search and vibrations, and single points in four functionals, in PySCF, 2 runs (11 atoms): 3,041 to 8,341 s each on 16 vCPUs (AMD EPYC).", "ωB97X-D3(BJ) relaxation of a complex, its vibrations, and single points in four functionals, in PySCF, 2 runs (11 atoms): 744 to 1,269 s each on 16 vCPUs (AMD EPYC).", "CCSD(T) in a triple-zeta basis, and MP2 in that and a quadruple-zeta one, in PySCF, 2 runs (11 atoms): 2,506 to 3,451 s each on 32 vCPUs (AMD EPYC).", "CCSD(T) in a triple-zeta basis, and MP2 in that and a quadruple-zeta one, in PySCF, 2 runs (8 to 9 atoms): 2,096 to 2,535 s each on 16 vCPUs (AMD EPYC).", "CCSD(T) in a triple-zeta basis, and MP2 in that and a quadruple-zeta one, in PySCF, 2 runs (2 to 3 atoms): 5 to 6 s each on 4 vCPUs (AMD EPYC)."]}